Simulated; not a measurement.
{"film": "amorphous In–W–Zn oxide (In:W:Zn = 3:1:2)", "defect": "one H in an oxygen vacancy", "series": "Single H atoms in oxygen vacancies in amorphous In–W–Zn oxide (In:W:Zn = 3:1:2), from site to site", "method": "Plane-wave PAW DFT in our DFT code, at the one k-point (¼, ¼, ¼) and at the film's own fixed lattice. r²SCAN found the structures, with the middle of a smooth cutoff at 330 eV in the searches and then at 540 eV. HSE06, DD-PBE0 and HISS are single points at those structures, at 510 eV. DD-PBE0 has 1/ε∞ = 0.254 of exact exchange, by the film's calculated ε∞, and HISS is a double range-separated hybrid. An even number of electrons was relaxed without spin, and then tested for a lower magnetic state in r²SCAN, but in the hybrids' single points only at saddles with a narrow gap, and where W has about a fifth or more of r²SCAN's highest filled level. \"HSE06, relaxed\" is no single point, but has each structure converged again in HSE06. At each charge DFT relaxed starting structures about the site, and for a full shell that stayed there a learned potential proposed more. The lowest form at the site was taken, which needn't be the lowest in the cell. Where hops were searched, it then settled, step by step, into any lower minimum that it reaches with its electrons kept, either over less than 0.2 eV or, if that minimum is no hop away, by a way no higher than its lowest hop. Values are for the settled form unless they say otherwise. No search was made for single electrons on one or two W ions, which r²SCAN may not hold. Only forms with the H on metal were searched, and a hydroxyl beside trapped electrons may lie lower, as one did by 1.1 eV in r²SCAN in a cell of amorphous SnO₂. Further electrons count as the defect's if a metal within 4.2 Å of the H has a good share of them, so their trap may be a new bond beside it. Some starts at −1 moved metals, an O or the H by 1 to 3 Å to make room for one, and how fast such a form arises is unknown. The learned potential followed up only the first round of those starts, and only where that gave a new or lower form. A hop moves an O or H by over 1.5 Å to another site, or changes what an H is bonded to. It keeps any trapped electrons at every minimum and saddle on its way, and in r²SCAN has a barrier back of at least 0.15 eV. Its barrier is r²SCAN's highest saddle over the start, with no zero-point energy or correction for images. Where it has several, those within 0.1 eV of that one were tested too, and some lower ones, as where its prefactor is large. Its rate adds the waiting time over any of them that lengthens the wait by a quarter or more in some method. An untested one may still be the slowest. A rate is along that one way, and counts no time in any minimum but the start. A hop's end may fall further. A single hop may be undone, so these aren't the activation energies of diffusion. Climbing-image nudged elastic bands (NEBs) ran towards the likeliest neighbouring minima. A saddle was sought at each hump, and any that converged was relaxed down both sides, until saddles, or NEBs with no hump, joined the two ends, or a few rounds had run. The lowest hops found are given, with each sort of end in turn. Rates are from harmonic transition-state theory with quantum modes and no thermal expansion, times Skodje and Truhlar's tunnelling factor for a parabolic barrier. A prefactor is one saddle's rate divided by exp(−barrier/kT), so it includes the zero-point energy, which the barrier leaves out. Every method's rate has r²SCAN's prefactor, in which any other mode within 15 cm⁻¹ of zero counts as 15. The modes are the whole cell's, at the lower cutoff. Structures and charges are r²SCAN's. A metal counts as bonded to O and to H within 2.65 and 2.45 Å for In, 2.55 and 2.25 Å for W and 2.5 and 2.25 Å for Zn. A bond to O is broken or made if it passes that by 0.15 Å on both sides. Coordinates are in Å from the O, the vacant site, the H or the middle of two H.", "film's_making": "The film is modelled by 6 cubic and periodic cells of 155 atoms, with no surface and no hydrogen of their own. They're fully oxidised (In at +3, W at +6, Zn at +2), so no cation dopes them, and they have no carriers. A learned potential cooled each from a melt, at 30 K/ps from 1,900 to 700 K, at no pressure. Its cations began mixed at random, and cells so small can't show whether they would separate. r²SCAN relaxed the cells to zero pressure, though a cube keeps a shear stress, mostly of 1 to 2 GPa, and aged them: it put a vacancy (neutral, and +2) or a proton at each O, or a hydride beside each metal atom, relaxed, undid that and relaxed again, and kept forms that were over 0.04 eV lower with no O–O or metal–metal bond. A wider search can still find lower ones. A sputtered or ALD film isn't made so, and its structure may differ.", "known_errors": "A random sample of defects was repeated, across some tens of amorphous oxides of In or Sn with various other cations. At the same structures, 55 r²SCAN barriers differed in VASP by 0.04 eV (root mean square; 5% of their mean). Against the RPA at the same structures, 227 barriers differed by 14% of their mean in r²SCAN, 8% in HSE06, 7% in DD-PBE0 and 18% in HISS (root mean squares). On average r²SCAN's were 7% lower, and HISS's 7% higher. The following tests are of the same methods in amorphous In–Ga–Zn oxides, and not in this film. At 34 sites r²SCAN's search was repeated with twice the effort and another seed. Of their 50 lowest barriers, 37 stayed within 0.05 eV. The rest moved by a median of 24%, and three several-fold, mostly as the defect began in another form. At the full cutoff and with opposite finite differences, 12 hops' r²SCAN prefactors moved by 0.08 of a decade (root mean square; 20%), but the harmonic approximation itself wasn't tested. Converged again in cells eight times as large, in r²SCAN at the lower cutoff, 61 barriers moved by 0.10 eV (root mean square; 12% of their mean), and most where the defect rearranges the film widely. Nine more had saddles whose filled level lay over r²SCAN's conduction edge or within 0.3 eV of it, and at least four of those ionised. Even with their electrons kept at the defect, the nine fell by 25% on average (17% in HSE06 at those structures), and two by over 75%.", "lab_check": "Nothing that this method gives for defects in this film has been checked against measurements. Against six measured amorphous oxides with Sn or Mg, HSE06's gaps were on average 31% too narrow, and HISS's and DD-PBE0's 12 and 15% off (root mean squares). What follows is of the same method in oxides of In, Ga and Zn alone. We found no measured barrier or rate that is known to be this defect's, so these values are unchecked. Models of films' anneals and transistors' drift that were built on like calculations have missed their tests against measurements.", "cell": {"atoms": "In30 W10 Zn20 O95", "side_Å": 12.55, "film's_density_g/cm³": 6.67}, "site": "cell 6, site 151 (In2WZn), an O that was chosen at random, apart from its cell's others", "charges": [{"charge": "+1", "start": {"vacant_O_site_in_the_perfect_film": {"its_metals_(and_how_many_O_each_has)": "Zn at 2.01 Å (4 O), In at 2.16 Å (5 O), W at 2.22 Å (6 O), In at 2.49 Å (6 O)", "Bader_charge_e": -1.29, "electron's_potential_energy_over_the_mean_at_O_eV": 0.02}, "hydrogen_is": "H on metal", "hydrogen": [{"nearest_O_Å": 2.644, "its_metals": "In at 1.81 Å (4 O), Zn at 1.82 Å (3 O)", "Bader_charge_e": -0.43}]}, "search": "48 relaxations at neighbouring places, 39 NEBs and 42 saddles", "hops": [{"hop": "H moves among the metals", "saddles_on_the_way": 3, "H_moves_Å": [1.75], "film's_change": {"furthest_move": "O by 2.14 Å", "move_over_0.5_Å": "5 O, 2 In and 1 Zn", "bonds_broken": "6 In–O, 1 W–O and 1 Zn–O", "bonds_made": "5 In–O and 2 Zn–O"}, "saddle": {"its_unstable_mode_moves_most": "O", "hydrogen": [{"nearest_O_Å": 2.316, "its_metals": "Zn at 1.81 Å (4 O), W at 1.96 Å (5 O), In at 2.44 Å (5 O)", "Bader_charge_e": -0.51}], "moving_O's_metals": "In at 2.01 Å (4 O), Zn at 2.03 Å (4 O), Zn at 2.05 Å (5 O)", "atoms_within_3.5_Å_of_the_moving_O_xyz": "O 0.00 0.00 0.00; In 1.63 -0.22 1.16; Zn -1.36 1.31 0.73; Zn -0.24 0.85 -1.85; H 0.04 2.36 1.18; W -1.06 -2.15 -1.22; O -2.00 1.49 -1.09; O -0.78 -0.91 -2.53; O -0.75 -2.72 0.55; O 2.84 -0.35 -0.53; O -2.62 -1.31 -0.58; O -2.38 0.10 1.86; O 1.15 2.27 -1.87; Zn -2.43 -1.82 1.37; O 1.66 -1.91 2.25; O 0.73 -2.92 -1.67", "imaginary_wavenumber_cm⁻¹": 58}, "end": {"hydrogen_is": "H on metal", "hydrogen": [{"nearest_O_Å": 2.212, "its_metals": "W at 1.80 Å (5 O), In at 2.06 Å (5 O)", "Bader_charge_e": -0.41}]}, "end_over_the_start_eV": {"r²SCAN": 0.62, "HSE06": 0.49, "DD-PBE0": 0.49, "HISS": 0.3, "HSE06, relaxed": 0.48}, "barrier_eV": {"r²SCAN": 0.78, "HSE06": 0.72, "DD-PBE0": 0.72, "HISS": 0.6, "HSE06, relaxed": 0.7}, "barrier's_range_across_methods": {"eV": 0.18, "percent_of_their_mean": 26}, "zero-point_change_eV": 0.03, "rates": {"100 °C": {"prefactor_THz": 6.9, "log10_of_the_rate_per_second": {"r²SCAN": 2.3, "HSE06": 3.1, "DD-PBE0": 3.1, "HISS": 4.7, "HSE06, relaxed": 3.4}, "range_in_decades": 2.4, "H's_rate_over_D's": 1.0}, "250 °C": {"prefactor_THz": 8.4, "log10_of_the_rate_per_second": {"r²SCAN": 5.4, "HSE06": 5.9, "DD-PBE0": 6.0, "HISS": 7.1, "HSE06, relaxed": 6.2}, "range_in_decades": 1.7, "H's_rate_over_D's": 1.0}, "400 °C": {"prefactor_THz": 9.2, "log10_of_the_rate_per_second": {"r²SCAN": 7.1, "HSE06": 7.5, "DD-PBE0": 7.5, "HISS": 8.5, "HSE06, relaxed": 7.8}, "range_in_decades": 1.3, "H's_rate_over_D's": 1.0}}}, {"hop": "from H on metal to a hydroxyl", "saddles_on_the_way": 3, "H_moves_Å": [2.88], "film's_change": {"furthest_move": "Zn by 1.09 Å", "move_over_0.5_Å": "3 Zn, 2 In and 2 O", "bonds_broken": "3 In–O and 1 Zn–O", "bonds_made": "2 In–O and 3 Zn–O"}, "saddle": {"its_unstable_mode_moves_most": "H", "hydrogen": [{"nearest_O_Å": 1.45, "its_metals": "In at 1.93 Å (3 O)", "Bader_charge_e": 0.04}], "atoms_within_3.5_Å_of_the_moving_H_xyz": "H 0.00 0.00 0.00; O -1.43 -0.13 0.20; In 1.77 -0.47 -0.61; Zn -1.54 1.42 -1.05; Zn -1.11 -0.74 2.30; Zn -1.64 -2.11 -0.30; O -0.71 2.76 0.06; O 1.21 -1.10 -2.63; O -0.89 -2.53 1.61; O 2.33 -2.17 0.47; O 0.00 -3.01 -1.18; O -1.18 1.06 -2.87; O -1.81 -1.62 -2.21", "imaginary_wavenumber_cm⁻¹": 1072}, "end": {"hydrogen_is": "a hydroxyl", "hydrogen": [{"nearest_O_Å": 0.971, "next_O_Å": 2.02, "between_those_O_Å": 2.65, "nearest_O's_metals": "Zn at 2.05 Å (4 O), Zn at 2.05 Å (5 O), In at 2.19 Å (6 O)", "Bader_charge_e": 0.59}], "trapped_electrons": {"of_the_highest_filled_level": "In with 3 O has 44% (and gains 1.02 e)"}}, "end_over_the_start_eV": {"r²SCAN": -0.09, "HSE06": -0.14, "DD-PBE0": -0.14, "HISS": -0.09, "HSE06, relaxed": -0.16}, "barrier_eV": {"r²SCAN": 1.0, "HSE06": 1.04, "DD-PBE0": 1.05, "HISS": 1.12, "HSE06, relaxed": 1.05}, "barrier's_range_across_methods": {"eV": 0.12, "percent_of_their_mean": 11}, "zero-point_change_eV": -0.07, "rates": {"100 °C": {"prefactor_THz": 120.0, "log10_of_the_rate_per_second": {"r²SCAN": 0.6, "HSE06": 0.1, "DD-PBE0": -0.1, "HISS": -1.0, "HSE06, relaxed": 0.0}, "range_in_decades": 1.6, "H's_rate_over_D's": 2.9}, "250 °C": {"prefactor_THz": 53.0, "log10_of_the_rate_per_second": {"r²SCAN": 4.1, "HSE06": 3.7, "DD-PBE0": 3.6, "HISS": 2.9, "HSE06, relaxed": 3.6}, "range_in_decades": 1.1, "H's_rate_over_D's": 2.0}, "400 °C": {"prefactor_THz": 37.0, "log10_of_the_rate_per_second": {"r²SCAN": 6.1, "HSE06": 5.8, "DD-PBE0": 5.7, "HISS": 5.2, "HSE06, relaxed": 5.7}, "range_in_decades": 0.9, "H's_rate_over_D's": 1.7}}}, {"hop": "from H on metal to a hydroxyl", "saddles_on_the_way": 3, "H_moves_Å": [3.7], "film's_change": {"furthest_move": "O by 0.90 Å", "move_over_0.5_Å": "5 O, 2 Zn and 2 In", "bonds_broken": "6 In–O, 1 W–O and 1 Zn–O", "bonds_made": "4 In–O and 2 Zn–O"}, "saddle": {"its_unstable_mode_moves_most": "H", "hydrogen": [{"nearest_O_Å": 1.383, "next_O_Å": 2.47, "between_those_O_Å": 2.7, "nearest_O's_metals": "W at 1.88 Å (6 O), In at 2.22 Å (6 O)", "its_metals": "In at 1.83 Å (3 O)", "Bader_charge_e": 0.08}], "atoms_within_3.5_Å_of_the_moving_H_xyz": "H 0.00 0.00 0.00; O 1.26 0.39 0.41; In -0.89 -0.99 -1.25; O -0.74 2.00 1.24; In 1.11 2.55 -0.10; W 2.67 -0.84 0.54; O 1.67 -2.06 1.38; O -0.59 -2.95 -0.64; O 0.59 -1.11 -2.82; In -1.53 0.81 2.80; O 0.84 2.32 -2.26; O 0.08 -0.42 3.32; O 3.25 -0.17 -1.12", "imaginary_wavenumber_cm⁻¹": 1014}, "end": {"hydrogen_is": "a hydroxyl", "hydrogen": [{"nearest_O_Å": 0.977, "next_O_Å": 1.89, "between_those_O_Å": 2.84, "nearest_O's_metals": "W at 2.06 Å (5 O), In at 2.25 Å (6 O)", "Bader_charge_e": 0.59}], "trapped_electrons": {"of_the_highest_filled_level": "In with 3 O has 27% (and gains 0.83 e), Zn with 3 O has 17% (and gains 0.33 e)", "closest_of_those_metals": "In–Zn at 2.60 Å, against 3.24 in the perfect film"}}, "end_over_the_start_eV": {"r²SCAN": -0.5, "HSE06": -0.66, "DD-PBE0": -0.67, "HISS": -0.79, "HSE06, relaxed": -0.69}, "barrier_eV": {"r²SCAN": 1.08, "HSE06": 1.01, "DD-PBE0": 1.01, "HISS": 0.9, "HSE06, relaxed": 1.0}, "barrier's_range_across_methods": {"eV": 0.18, "percent_of_their_mean": 18}, "zero-point_change_eV": -0.01, "rates": {"100 °C": {"prefactor_THz": 34.0, "log10_of_the_rate_per_second": {"r²SCAN": -1.0, "HSE06": -0.1, "DD-PBE0": -0.2, "HISS": 1.4, "HSE06, relaxed": 0.0}, "range_in_decades": 2.4, "H's_rate_over_D's": 2.6}, "250 °C": {"prefactor_THz": 21.0, "log10_of_the_rate_per_second": {"r²SCAN": 2.9, "HSE06": 3.6, "DD-PBE0": 3.6, "HISS": 4.6, "HSE06, relaxed": 3.7}, "range_in_decades": 1.7, "H's_rate_over_D's": 1.8}, "400 °C": {"prefactor_THz": 18.0, "log10_of_the_rate_per_second": {"r²SCAN": 5.2, "HSE06": 5.7, "DD-PBE0": 5.7, "HISS": 6.5, "HSE06, relaxed": 5.7}, "range_in_decades": 1.3, "H's_rate_over_D's": 1.6}}}]}], "note_on_the_runs": "A run of rough relaxations has up to four, with the time of all and the steps of the longest.", "run_times": ["rough r²SCAN relaxations of a search, in our DFT code, 14 runs (155 atoms): 459 to 1,790 s each on 4 vCPUs (AMD EPYC, AMD EPYC 9755, Intel Xeon).", "rough r²SCAN bands, with their saddles and descents, in our DFT code, 39 runs (155 atoms): 244 to 5,390 s each on 4 vCPUs (AMD EPYC, Intel Xeon).", "r²SCAN saddle search and single point, in our DFT code, 3 runs (155 atoms): 291 to 333 s each on 8 vCPUs (AMD EPYC, Intel Xeon).", "single points in HSE06, DD-PBE0, HISS, with the search for lower states, in our DFT code, 5 runs (155 atoms): 782 to 879 s each on 16 vCPUs (AMD EPYC).", "HSE06 saddle search and single point, in our DFT code, 3 runs (155 atoms): 1,076 to 3,235 s each on 16 vCPUs (AMD EPYC, Intel Xeon 6975P-C).", "r²SCAN relaxation and single point, in our DFT code, 3 runs (155 atoms): 239 to 642 s each on 8 vCPUs (AMD EPYC, Intel Xeon).", "HSE06 relaxation and single point, in our DFT code, 3 runs (155 atoms): 1,175 to 1,585 s each on 16 vCPUs (Intel Xeon).", "the whole cell's rough r²SCAN force constants, by finite differences, in our DFT code, 4 runs (155 atoms): 152 to 187 s each on one H100.", "single points in HSE06, DD-PBE0, HISS, with the search for lower states, in our DFT code (155 atoms): 46 s on one H100."]}